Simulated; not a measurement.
{"formula": "CaHf(PO4)2", "space_group": "Pnma", "property": "effective masses", "method": {"name": "r²SCAN without spin–orbit coupling or phonons, as the bare bands' conductivity masses, averaged over each edge's carriers at 300 K", "program": "The DFT code and BoltzTraP2 26.3.1"}, "notes": ["A carrier's mass is the harmonic mean over directions.", "The distance to the next band is the least at one k-point, among the states within 0.1 eV of the edge.", "Coordinates of k are in the reciprocal axes of the conventional cell.", "The remaining notes are on the crystal's structure and ground state.", "The gap in r²SCAN is typically 20 to 30% too narrow, by our tests."], "caution": "Some of these results are doubtful; see the notes after them.", "values": {"electron_mass_mₑ": 7.4, "electron_masses_by_direction_mₑ": {"along b": 3.2, "along a": 18, "along c": 25}, "electron_density_of_states_mass_mₑ": 11, "effective_density_of_conduction_states_at_300_K_per_cm3": 9.2e+20, "conduction_bottom_at": "zone-boundary point k = (0, 0.5, 0.5)", "distance_to_the_next_conduction_band_eV": 0.0, "hole_mass_mₑ": 3.3, "hole_masses_by_direction_mₑ": {"along b": 1.4, "along a": 5.8, "along c": 18}, "hole_density_of_states_mass_mₑ": 5.6, "effective_density_of_valence_states_at_300_K_per_cm3": 3.4e+20, "valence_top_at": "near k = (0.43, 0, 0)", "distance_to_the_next_valence_band_eV": 0.0}, "structure": {"cell": {"a": 6.218, "b": 6.709, "c": 14.532}, "sites": [["Ca", "4c", 0.0549, 0.25, 0.1482], ["Hf", "4c", 0.1762, 0.25, 0.6092], ["P", "4c", 0.0443, 0.25, 0.3843], ["P", "4c", 0.1324, 0.25, 0.8527], ["O", "4c", 0.1716, 0.25, 0.749], ["O", "4c", 0.1846, 0.25, 0.2982], ["O", "4c", 0.2002, 0.25, 0.4676], ["O", "4c", 0.3436, 0.25, 0.9042], ["O", "8d", 0.0167, 0.5769, 0.119], ["O", "8d", 0.108, 0.5683, 0.6126]], "relaxed_in": "r²SCAN", "starting_structure": "a guess, made by putting other elements into another crystal's structure, and relaxing or resizing it with learned potentials"}, "ground_state": {"method": "r²SCAN", "program": "dft", "energy_above_hull_meV_per_atom": 0, "magnetic_order": "none"}, "notes_on_the_results": {"notes": ["Two bands meet at the conduction bottom, to within 5 meV."], "on_the_method": {"known_error": "We have no test on bands as narrow as its electrons' and holes', whose masses depend strongly on the functional, and whose real carriers often hop as small polarons."}}, "run_times": {"this_property": ["r²SCAN single point with band energies, 5 runs (48 atoms, 18 k-points): from 38 s (bands at 27 k-points) to 3.9 min (bands at 320 k-points) on 16 vCPUs, summing to 7.9 min.", "r²SCAN single point with band energies (48 atoms, 18 k-points, bands at 1 k-point): 19 s on 4 vCPUs (AMD EPYC).", "BoltzTraP2, band interpolation and Boltzmann transport (48 atoms, 16 bands, 400 irreducible k-points): 6 s on 4 vCPUs (AMD EPYC).", "Together these used 2.1 vCPU-hours."]}}